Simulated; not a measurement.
{"property": "ideal shear strength", "host": "Ge", "host_structure": "diamond-cubic", "load": "shear on (1 1 1) along [1 1 -2]", "guest": "Sn on 1 of 8 Ge sites", "cell": "Ge7Sn", "series": ["The ideal strength of diamond-cubic Ge in shear on (1 1 1) along [1 1 -2], with a guest on 1 of 8 Ge sites", "The ideal strength of diamond-cubic Ge in shear on (1 1 1) along [1 1 -2], by its share of Sn on Ge sites"], "definition": "The crystal's (1 1 1) planes, whose normal is z, are sheared evenly towards [1 1 -2], which is x, with its atoms and the other five stresses relaxed. The guests form an ordered, neutral superlattice, whether or not so much would dissolve. Its planes of guests can set the peak, so a random solution's strength may be quite different. The ideal strength is the first peak of the true stress against the engineering strain, along a path that keeps the cell's periodicity and the symmetry that the load leaves. It is an upper bound for a crystal with no defects, and real ones usually fail far below it.", "method": "r²SCAN, PBEsol and RPBE each relaxed the crystal and followed its own path, in VASP 6.6.1 (a patched build), in a cell of 8 atoms with 432 k-points and Gaussian smearing of 0.1 eV. All values are from plane waves to 600 eV and the PAW datasets Ge_d_GW and Sn_d_GW. Stresses were corrected for the basis's Pulay stress. An optimiser of ours relaxed whatever the load's symmetry leaves free, until what was left should change the stress by about 1% or 0.02 GPa, though a point, even the peak, can be some 6% high where the crystal is about to give way. The highest point was then nudged, within that symmetry, and relaxed again more tightly. A fall of under 2% or 0.1 GPa isn't counted as a peak. The peak is the highest calculated point, so its strain can be off by half a step, and its stress can be about 2% low. HSE06 is a single point at r²SCAN's peak, on 16 k-points. Its stress is the slope of its energy along that path, with r²SCAN's change to the finer mesh added, so it only estimates its own peak. The runs had no spin, and at the highest stress a start from parallel moments found no lower state. With no load, the cell was also relaxed from a shake, which found nothing over 0.015 eV lower. It was then relaxed with each unlike bond of the guest pulled open by 1 Å, which found nothing over 0.01 eV lower. The pure host's path, on its own usual k-mesh, was tested near its highest stress, and further back if it was unstable there. The test took the phonons by finite displacements (Phonopy), at the 16 wavevectors of a supercell of 32 atoms with 64 k-points, and long waves in every direction from the elastic constants under that stress. It misses instabilities at other wavevectors, and any that has healed by that strain. Wavevectors are in the conventional cell's reciprocal vectors. Gaps are those on the k-mesh. There is no spin–orbit coupling, zero-point motion or temperature.", "known_errors": "Values of this sort haven't been checked against measurements. In a sample of cases, a finer k-mesh with less smearing moved most peaks by under 1%, but several metals' by up to 7%. Where a curve pauses, the mesh can also decide whether that pause counts as the first peak, and so change the value severalfold. Single points in a second code, our DFT code, on the same structures gave most peak stresses within 2%, and all over 1 GPa within 6%. Where PBEsol's peak was estimated in the same way as HSE06's, as a test, it missed that functional's own by 1% at the median, but by over 10% in a few cases. With free carriers the first slope is less certain than the peak. On the finer mesh with less smearing it rose by 6% with B in Si, though it didn't move with Si in AlN.", "doubts": ["Some of these results are doubtful; see the notes after them."], "peak_stress_GPa": {"r2SCAN": 5.25, "PBEsol": 3.91, "RPBE": 4.16, "HSE06": 5.86}, "agreement": "The methods span 1.95 GPa, or 41% of their mean size.", "strain_at_the_peak_percent": {"r2SCAN": 28.0, "PBEsol": 21.0, "RPBE": 24.5}, "how_the_path_ends": {"r2SCAN, PBEsol and RPBE": "The stress passes through a smooth peak."}, "earlier_instability": "Whether a distortion that the path forbids sets in earlier wasn't tested. In r²SCAN, in the pure host, no tested phonon or long wave is clearly unstable at a strain of 24.5%, where the stress is 98% of its highest.", "pure_host_peak_stress_on_the_same_k_points_GPa": {"r2SCAN": 6.21, "PBEsol": 4.75, "RPBE": 4.93}, "change_from_the_pure_host_percent": {"r2SCAN": -15.5, "PBEsol": -17.6, "RPBE": -15.6}, "agreement_on_the_change": "The methods agree on the sign. They span 2.1 percentage points, or 13% of their mean size.", "unstrained_crystal": {"space_group": "P-43m (215)", "conventional_cell_to_which_the_indices_refer_as_a_mean_over_the_supercell": {"r2SCAN": {"a_ang": 5.798}, "PBEsol": {"a_ang": 5.79}, "RPBE": {"a_ang": 5.939}}, "volume_that_the_guest_adds_good_to_about_1_r2SCAN_ang3": 11.6, "structure_r2SCAN": {"cell_ang": [[4.734, 0.0, -3.348], [2.367, 4.1, 3.348], [2.367, -4.1, 3.348]], "atoms_ang": ["Ge 4.734 0.000 -0.753", "Ge 3.551 -2.050 0.000", "Ge 3.591 -1.981 2.483", "Ge 3.551 2.050 0.000", "Ge 3.591 1.981 2.483", "Ge 2.367 0.000 3.348", "Ge 7.022 0.000 2.483", "Sn 0.000 0.000 0.000"]}}, "path_r2SCAN": {"columns": ["strain_percent", "stress_GPa", "energy_meV_per_atom", "volume_change_percent", "strain_along_z_percent", "the_Ge–Sn_bond_that_stretches_most_ang", "gap_eV"], "rows": ["0.0 | 0.0 | 0.0 | 0.0 | 0.0 | 2.595 | 0.0", "1.4 | 0.55 | 0.6 | 0.0 | 0.0 | 2.598 | 0.05", "3.5 | 1.33 | 3.7 | 0.0 | 0.0 | 2.603 | 0.0", "7.0 | 2.51 | 14.1 | 0.0 | 0.1 | 2.611 | 0.0", "10.5 | 3.47 | 30.3 | 0.0 | 0.2 | 2.619 | 0.0", "14.0 | 4.23 | 51.2 | -0.1 | 0.4 | 2.628 | 0.0", "17.5 | 4.82 | 75.9 | -0.3 | 0.4 | 2.637 | 0.0", "21.0 | 5.15 | 103.5 | -0.7 | 0.4 | 2.644 | 0.0", "24.5 | 5.16 | 132.0 | -1.3 | 0.3 | 2.655 | 0.0", "28.0 | 5.25 | 160.6 | -1.8 | 0.3 | 2.668 | 0.0", "31.5 | 5.22 | 189.3 | -2.3 | 0.1 | 2.681 | 0.0", "35.0 | 5.06 | 217.8 | -3.1 | -0.2 | 2.695 | 0.0"]}, "path_PBEsol_strain_percent_and_stress_GPa": "0.0 0.0; 1.4 0.47; 3.5 1.13; 7.0 2.13; 10.5 2.93; 14.0 3.5; 17.5 3.9; 21.0 3.91; 24.5 3.91; 28.0 3.86; 31.5 3.62", "path_RPBE_strain_percent_and_stress_GPa": "0.0 0.0; 1.4 0.43; 3.5 1.05; 7.0 1.99; 10.5 2.8; 14.0 3.47; 17.5 3.95; 21.0 4.15; 24.5 4.16; 28.0 4.14; 31.5 4.06", "at_the_highest_stress_r2SCAN": {"space_group": "Cm (8)", "stresses_xx_yy_zz_yz_xz_xy_GPa_tension_positive": [0.0, 0.0, 0.01, 0.0, 5.25, 0.0], "bonds_in_the_cell_with_their_lengths_unstrained_and_here_ang": ["4 Ge–Ge: 2.48 to 2.55", "2 Ge–Sn: 2.60 to 2.67", "1 Ge–Ge: 2.48 to 2.52", "1 Ge–Ge: 2.48 to 2.51", "2 Ge–Sn: 2.60 to 2.60", "4 Ge–Ge: 2.48 to 2.47", "2 Ge–Ge: 2.48 to 2.46"], "structure": {"cell_ang": [[3.572, 0.0, -3.357], [3.192, 4.217, 3.357], [3.192, -4.217, 3.357]], "atoms_ang": ["Ge 4.354 0.000 -0.767", "Ge 3.340 -2.108 0.038", "Ge 4.165 -2.054 2.446", "Ge 3.340 2.108 0.038", "Ge 4.165 2.054 2.446", "Ge 3.180 0.000 3.366", "Ge 7.398 0.000 2.439", "Sn -0.077 0.000 0.066"]}}, "gaps_there_on_HSE06's_mesh_eV": {"HSE06": 0.0, "r2SCAN": 0.0}, "notes_on_the_results": {"doubts": ["HSE06's estimate is rough, since on its coarser k-mesh the same estimate of r²SCAN's own stress is 29% off."]}, "run_times": ["r²SCAN relaxation of the crystal, in VASP, 3 runs (2 to 8 atoms): 33 to 4,331 s each on 16 vCPUs (AMD EPYC, Intel Xeon).", "r²SCAN relaxations of the crystal with its guest, in VASP, 2 runs (8 atoms): 1,313 to 1,396 s each on 16 vCPUs (AMD EPYC).", "r²SCAN relaxations along the path, in VASP, 16 runs (2 to 8 atoms): 229 to 2,295 s each on 16 vCPUs (AMD EPYC, Intel Xeon).", "r²SCAN phonons and stiffness of the unstrained crystal, in VASP (32 atoms): 3,230 s on 32 vCPUs (AMD EPYC).", "r²SCAN phonons and stiffness of the strained crystal, in VASP (32 atoms): 5,854 s on 32 vCPUs (Intel Xeon).", "r²SCAN single point at the peak, and a trial of moments, in VASP (8 atoms): 1,207 s on 16 vCPUs (Intel Xeon).", "HSE06 single point at the peak, in VASP (8 atoms): 1,860 s on 32 vCPUs (Intel Xeon).", "r²SCAN single point at the peak, in VASP (8 atoms): 142 s on 16 vCPUs (AMD EPYC).", "PBEsol relaxation of the crystal, in VASP, 2 runs (2 to 8 atoms): 14 to 487 s each on 16 vCPUs (AMD EPYC, Intel Xeon).", "PBEsol relaxations along the path, in VASP, 7 runs (2 to 8 atoms): 524 to 4,544 s each on 16 vCPUs (AMD EPYC, Intel Xeon).", "RPBE relaxation of the crystal, in VASP, 2 runs (2 to 8 atoms): 386 to 416 s each on 16 vCPUs (AMD EPYC, Intel Xeon).", "RPBE relaxations along the path, in VASP, 6 runs (2 to 8 atoms): 834 to 2,141 s each on 16 vCPUs (AMD EPYC)."]}